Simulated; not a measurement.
{"material": "F-43m BAs(100) on P4₂/mnm RuIn₃(001)", "family": "junctions of semiconductors and insulators", "design": {"substrate": "RuIn3", "film": "BAs", "fit": 1}, "method": "One abrupt interface between two stoichiometric slabs in vacuum, at 0 K, with the film strained to the substrate. Indices are on the axes of each space group's standard setting. Each crystal was relaxed beforehand in r²SCAN+rVV10 in VASP. The learned potential PET-MAD ranked its faces and endings, and with D3 chose the arrangement, and but for magnetic metals and some other magnets set the film's thinning and inner displacements and each slab's far face, which DFT holds as they are. r²SCAN+rVV10 in our DFT code (PAW, 480 eV, dipole correction) relaxed up to 6 Å on each side of the interface, and the same atoms of each slab alone, for up to three pairs of endings. The values are those of the pair with the highest work of separation less the cost of its two cuts, which is the potential's less what the bare slabs gain in DFT. Band edges are those of the unstrained bulk crystals in HSE06, plus any spin–orbit shift from r²SCAN in VASP, lined up by the atoms' potentials in each slab's middle, and followed to the interface along any field there.", "check_against_measurements": {"summary": "The valence offsets were compared with published measurements on 103 pairs, whatever face was measured, and the conduction offsets on 40, many of them derived from measured gaps. They were 0.91 and 0.93 eV off (root mean square). Half of the valence offsets were within 0.38 eV, but 19 missed by over 1 eV, and the worst by 3.9 eV. Sorted afterwards, those with a face that is said to be made neutral by a partly filled plane, or with a warning of a field, did no better than predicting no change, and those with a gap of over 6 eV were about 1.2 eV off. The work and the dipole are unchecked. About a fifth of the library was added after this comparison: most of its magnets, ordered alloys and semimetals, every crystal of over 24 atoms, and those with Pr, Nd or a noble gas.", "properties": {"valence offset": {"bar": "missed, with a mean error in a change of 0.92 eV, against a bar of 0.35 and 1.76 for predicting no change", "least_change_taken_as_resolved": "0.95 eV"}, "conduction offset": {"bar": "missed, with a mean error in a change of 0.70 eV, against a bar of 0.35 and 1.42 for predicting no change", "least_change_taken_as_resolved": "0.95 eV"}}}, "known_limit": "Our DFT code often warns that a k-mesh, which is shifted off Γ, lacks the crystal's symmetry. For 107 bulk crystals with that warning, the HSE06 gaps were within 0.1 eV of VASP's. Its effect on the slabs is untested.", "warnings": ["Nothing tests how far the two crystals would react in time, or whether this interface could be grown. Other faces, endings or oxygen contents can give very different values."], "caution": "Some of these results are doubtful; see the notes after them.", "substrate": {"formula": "RuIn3", "space_group": "P4_2/mnm", "lattice_lengths_A": [7.008, 7.008, 7.279], "face": "(001)", "cells_in_the_ending": 1, "outer_planes_before_relaxing": "In₂, Ru₂In₂ at 1.9 Å (the cut goes through a plane of In₄, and leaves it partly filled, with In₂)", "on_the_relaxed_bare_face": "each element's outermost atom lies at a depth of 0.0 Å for In and 1.5 Å for Ru", "hse06_gap_eV": 0.56, "r2scan_rvv10_gap_without_spin_orbit_coupling_eV": 0.38, "spin_orbit_coupling_included": true, "bare_ionisation_energy_eV": 4.29, "bare_electron_affinity_eV": 3.73}, "film": {"formula": "BAs", "space_group": "F-43m", "lattice_lengths_A": [4.78, 4.78, 4.78], "face": "(100)", "cells_in_the_ending": 4, "outer_planes_before_relaxing": "As₂, B₄ at 1.2 Å, As₄ at 2.4 Å", "on_the_relaxed_bare_face": "each element's outermost atom lies at a depth of 0.0 Å for As and 1.0 Å for B", "note": "The lattice lengths are the unstrained crystal's, and the bare levels the strained film's.", "hse06_gap_eV": 1.75, "r2scan_rvv10_gap_without_spin_orbit_coupling_eV": 1.34, "spin_orbit_coupling_included": true, "bare_ionisation_energy_eV": 5.67, "bare_electron_affinity_eV": 3.91}, "fit": "4 cells of BAs(100) on 1 of RuIn₃(001), with [011] along [100], in 49.1 Å² and 136 atoms; the film is strained by +3.7% and +3.7% in the plane and −2.0% along its normal", "values": {"valence_offset_eV": -0.3, "conduction_offset_eV": 0.89, "work_of_separation_J_per_m2": 2.39, "shortest_distance_across_A": 2.36, "interface_dipole_eV": 1.08, "alignment": "straddling (type I), with the lower conduction edge in RuIn₃ and the higher valence edge in RuIn₃"}, "standard_errors": {}, "definitions": {"valence_offset_eV": "The film's valence edge less the substrate's.", "conduction_offset_eV": "The film's conduction edge less the substrate's.", "work_of_separation_J_per_m2": "The energy to part the interface into two relaxed slabs, with the film still strained.", "shortest_distance_across_A": "The shortest distance between an atom of the substrate and one of the film.", "interface_dipole_eV": "How far joining raises the film's levels against the substrate's, from where a common vacuum level puts them."}, "search": ["the learned potential PET-MAD, with D3's dispersion, relaxed 48 placings of 4 pairs of endings, and has a work of separation of 2.40 J/m² for this one", "RuIn₃ ends, before relaxing and in one cell of its face, in In₂, Ru₂In₂ at 1.9 Å (the cut goes through a plane of In₄, and leaves it partly filled, with In₂)", "BAs(100) is made neutral by a partly filled outer plane, and ends, before relaxing and in 4 cells of its face, in As₂, B₄ at 1.2 Å, As₄ at 2.4 Å"], "other_endings": ["in the same DFT with RuIn₃ ending in another arrangement of the same planes, which ranks 0.36 J/m² behind: valence offset −0.23 eV, conduction offset +0.97 eV, dipole +1.02 eV and work of separation 2.20 J/m², with a bare ionisation energy of 4.43 eV for RuIn₃ and B–In nearest across (its joined cell's furthest atom, of In, moved 0.83 Å; less sure, for a field in a slab, next to no gap in the joined cell and states deep in a bare slab's gap)", "in the same DFT with RuIn₃ ending in another arrangement of the same planes and BAs ending in B₂, As₄ at 1.2 Å, B₄ at 2.4 Å, which ranks 1.05 J/m² behind: valence offset −0.07 eV, conduction offset +1.12 eV, dipole +0.86 eV and work of separation 1.83 J/m², with a bare ionisation energy of 4.43 eV for RuIn₃, a bare ionisation energy of 5.36 eV for BAs and B–Ru nearest across (its joined cell's furthest atom, of In, moved 1.26 Å; less sure, for a field in a slab, next to no gap in the joined cell, states deep in a bare slab's gap and a rearranged joined cell)"], "bonding": "shortest distance across 2.36 Å (B–In, the film's atom first); contacts within 1.17 times their covalent radii and 0.7 Å of both atoms' shortest: B–In 8.1 per nm² at 2.36–2.47 Å, As–Ru 2.0 per nm² at 2.39 Å, As–In 8.1 per nm² at 2.74–2.93 Å", "structure": {"cell_A": [[7.008, 0.0, 0.0], [0.0, 7.008, 0.0], [0.0, 0.0, 64.0]], "symbols": "In In Ru Ru In In In In In In Ru Ru In In In In In In Ru Ru In In In In In In Ru Ru In In In In In In Ru Ru In In In In In In Ru Ru In In In In In In Ru Ru In In In In As As B B B B As As As As B B B B As As As As B B B B As As As As B B B B As As As As B B B B As As As As B B B B As As As As B B B B As As As As B B B B As As As As B B B B As As As As B B B B As As", "substrate_atoms": 56, "positions_from_the_learned_potential_A": [[4.77, 3.87, 7.59], [6.02, 1.07, 7.42], [5.84, 5.87, 8.97], [1.04, 1.08, 9.14], [0.53, 3.64, 8.74], [3.39, 6.98, 8.73], [1.09, 5.91, 10.67], [5.87, 1.13, 10.67], [4.59, 4.58, 10.87], [2.46, 2.39, 10.86], [4.6, 2.41, 12.61], [2.41, 4.6, 12.6], [0.01, 3.51, 12.55], [3.51, 7.0, 12.56], [2.42, 2.42, 14.29], [4.59, 4.59, 14.29], [5.92, 1.09, 14.49], [1.09, 5.92, 14.49], [5.92, 5.92, 16.21], [1.09, 1.09, 16.21], [0.0, 3.5, 16.21], [3.5, 0.0, 16.21], [1.09, 5.92, 17.93], [5.92, 1.09, 17.93], [4.59, 4.59, 18.13], [2.42, 2.42, 18.13], [4.6, 2.41, 19.85], [2.41, 4.6, 19.85], [0.0, 3.5, 19.85], [3.5, 0.0, 19.85], [2.42, 2.42, 21.57], [4.59, 4.59, 21.57], [5.92, 1.09, 21.76], [1.09, 5.92, 21.76], [5.92, 5.92, 23.49], [1.09, 1.09, 23.49], [0.0, 3.5, 23.49], [3.5, 0.0, 23.49], [1.09, 5.92, 25.21], [5.92, 1.09, 25.21], [4.59, 4.59, 25.4], [2.42, 2.42, 25.4], [4.59, 2.42, 27.09], [2.42, 4.59, 27.08], [0.01, 3.49, 27.13], [3.5, 7.01, 27.12], [2.44, 2.38, 28.85], [4.6, 4.59, 28.83], [5.81, 1.08, 29.01], [1.1, 5.93, 28.97], [5.97, 5.95, 30.61], [1.05, 1.08, 30.62], [0.1, 3.52, 30.75], [3.37, 6.59, 30.96], [6.05, 1.02, 32.47], [2.64, 2.05, 32.52], [5.66, 4.92, 56.4], [3.12, 4.92, 56.58], [2.68, 3.97, 54.81], [6.03, 3.68, 54.85], [2.68, 5.87, 54.81], [6.03, 6.16, 54.85], [0.86, 3.27, 53.99], [4.33, 3.19, 53.84], [0.86, 6.57, 53.98], [4.33, 6.65, 53.84], [4.33, 1.41, 52.72], [0.86, 1.41, 52.85], [4.38, 4.92, 52.59], [0.82, 4.92, 52.64], [2.58, 1.42, 51.57], [6.11, 1.42, 51.59], [2.59, 4.92, 51.5], [6.12, 4.92, 51.47], [6.1, 6.67, 50.37], [2.6, 6.67, 50.37], [6.1, 3.16, 50.37], [2.6, 3.16, 50.37], [4.35, 6.67, 49.2], [0.84, 6.67, 49.2], [4.35, 3.16, 49.2], [0.84, 3.16, 49.2], [0.84, 4.92, 48.02], [4.35, 4.92, 48.02], [0.84, 1.41, 48.02], [4.35, 1.41, 48.02], [6.1, 4.92, 46.85], [2.6, 4.92, 46.85], [6.1, 1.41, 46.85], [2.6, 1.41, 46.85], [2.6, 3.16, 45.68], [6.1, 3.16, 45.68], [2.6, 6.67, 45.68], [6.1, 6.67, 45.68], [0.84, 3.16, 44.51], [4.35, 3.16, 44.51], [0.84, 6.67, 44.51], [4.35, 6.67, 44.51], [4.35, 1.41, 43.34], [0.84, 1.41, 43.34], [4.35, 4.92, 43.34], [0.84, 4.92, 43.34], [2.6, 1.41, 42.17], [6.1, 1.41, 42.17], [2.6, 4.92, 42.17], [6.1, 4.92, 42.17], [6.1, 6.67, 41.0], [2.6, 6.67, 41.0], [6.1, 3.16, 41.0], [2.6, 3.16, 41.0], [4.35, 6.67, 39.82], [0.84, 6.67, 39.82], [4.35, 3.16, 39.82], [0.84, 3.16, 39.82], [0.84, 4.92, 38.65], [4.35, 4.92, 38.65], [0.84, 1.41, 38.65], [4.35, 1.41, 38.65], [6.1, 4.92, 37.49], [2.59, 4.92, 37.48], [6.1, 1.41, 37.49], [2.59, 1.41, 37.49], [2.59, 3.16, 36.32], [6.1, 3.16, 36.36], [2.6, 6.67, 36.33], [6.1, 6.68, 36.31], [0.82, 3.17, 35.14], [4.38, 3.16, 35.18], [0.86, 6.67, 35.12], [4.33, 6.68, 35.13], [4.37, 1.44, 34.02], [0.8, 1.41, 34.03], [4.32, 4.89, 34.01], [0.84, 4.92, 33.95], [2.61, 4.75, 32.81], [6.06, 5.0, 32.85]], "relaxed_positions_A": [[4.77, 3.87, 7.59], [6.02, 1.07, 7.42], [5.84, 5.87, 8.97], [1.04, 1.08, 9.14], [0.53, 3.64, 8.74], [3.39, 6.98, 8.73], [1.09, 5.91, 10.67], [5.87, 1.13, 10.67], [4.59, 4.58, 10.87], [2.46, 2.39, 10.86], [4.6, 2.41, 12.61], [2.41, 4.6, 12.6], [0.01, 3.51, 12.55], [3.51, 7.0, 12.56], [2.42, 2.42, 14.29], [4.59, 4.59, 14.29], [5.92, 1.09, 14.49], [1.09, 5.92, 14.49], [5.92, 5.92, 16.21], [1.09, 1.09, 16.21], [0.0, 3.5, 16.21], [3.5, 0.0, 16.21], [1.09, 5.92, 17.93], [5.92, 1.09, 17.93], [4.59, 4.59, 18.13], [2.42, 2.42, 18.13], [4.6, 2.41, 19.85], [2.41, 4.6, 19.85], [0.0, 3.5, 19.85], [3.5, 0.0, 19.85], [2.42, 2.42, 21.57], [4.59, 4.59, 21.57], [5.92, 1.09, 21.76], [1.09, 5.92, 21.76], [5.92, 5.92, 23.49], [1.09, 1.09, 23.49], [0.0, 3.5, 23.49], [3.5, 0.0, 23.49], [1.09, 5.92, 25.21], [5.92, 1.09, 25.21], [4.59, 4.59, 25.4], [2.42, 2.42, 25.4], [4.59, 2.41, 27.13], [2.42, 4.58, 27.11], [0.01, 3.47, 27.11], [3.49, 7.0, 27.1], [2.46, 2.4, 28.88], [4.62, 4.61, 28.81], [5.8, 1.05, 29.03], [1.1, 5.9, 28.98], [6.01, 5.95, 30.67], [1.03, 1.02, 30.66], [0.1, 3.51, 30.77], [3.38, 6.56, 30.91], [6.09, 1.08, 32.55], [2.58, 2.07, 32.56], [5.66, 5.0, 56.54], [3.13, 5.0, 56.72], [2.68, 4.05, 54.96], [6.03, 3.76, 55.0], [2.68, 5.95, 54.96], [6.03, 6.24, 55.0], [0.86, 3.35, 54.13], [4.33, 3.27, 53.99], [0.86, 6.65, 54.13], [4.33, 6.73, 53.99], [4.33, 1.49, 52.87], [0.86, 1.49, 52.99], [4.39, 5.0, 52.74], [0.82, 5.0, 52.79], [2.58, 1.5, 51.71], [6.11, 1.5, 51.74], [2.59, 5.0, 51.64], [6.12, 5.0, 51.62], [6.1, 6.75, 50.51], [2.6, 6.75, 50.51], [6.1, 3.24, 50.51], [2.6, 3.24, 50.51], [4.35, 6.75, 49.34], [0.84, 6.75, 49.34], [4.35, 3.24, 49.34], [0.84, 3.24, 49.34], [0.84, 5.0, 48.17], [4.35, 5.0, 48.17], [0.84, 1.49, 48.17], [4.35, 1.49, 48.17], [6.1, 5.0, 47.0], [2.6, 5.0, 47.0], [6.1, 1.49, 47.0], [2.6, 1.49, 47.0], [2.6, 3.24, 45.83], [6.1, 3.24, 45.83], [2.6, 6.75, 45.83], [6.1, 6.75, 45.83], [0.84, 3.24, 44.66], [4.35, 3.24, 44.66], [0.84, 6.75, 44.66], [4.35, 6.75, 44.66], [4.35, 1.49, 43.48], [0.84, 1.49, 43.48], [4.35, 5.0, 43.48], [0.84, 5.0, 43.48], [2.6, 1.49, 42.31], [6.1, 1.49, 42.31], [2.6, 5.0, 42.31], [6.1, 5.0, 42.31], [6.1, 6.75, 41.14], [2.6, 6.75, 41.14], [6.1, 3.24, 41.14], [2.6, 3.24, 41.14], [4.35, 6.75, 39.97], [0.84, 6.75, 39.97], [4.35, 3.24, 39.97], [0.84, 3.24, 39.97], [0.84, 5.0, 38.8], [4.35, 5.0, 38.8], [0.84, 1.49, 38.8], [4.35, 1.49, 38.8], [6.1, 5.0, 37.62], [2.6, 4.99, 37.62], [6.1, 1.49, 37.62], [2.59, 1.5, 37.62], [2.6, 3.24, 36.43], [6.1, 3.24, 36.47], [2.6, 6.75, 36.46], [6.09, 6.75, 36.44], [0.82, 3.25, 35.26], [4.38, 3.24, 35.27], [0.86, 6.75, 35.26], [4.32, 6.77, 35.25], [4.36, 1.51, 34.1], [0.8, 1.49, 34.16], [4.32, 4.98, 34.09], [0.86, 5.0, 34.06], [2.61, 4.84, 32.9], [6.07, 5.18, 32.93]], "largest_force_eV_per_A": 0.062}, "notes_on_the_results": {"warnings": ["Alone, the slab of RuIn₃ has states deep in its gap, as a face that isn't fully reconstructed does. Its bare levels, the dipole and the work may therefore be far from a real surface's, and so may the line-up where the crystals hardly bond.", "The slab of BAs carries a field, by which its levels are put 0.13 eV higher at the interface than in its middle. The values are less sure for that.", "Alone, the slab of BAs has states deep in its gap, as a face that isn't fully reconstructed does. Its bare levels, the dipole and the work may therefore be far from a real surface's, and so may the line-up where the crystals hardly bond.", "The joined cell has next to no gap in r²SCAN, so the offsets depend on how the states there are filled."]}, "run_times": ["structure search with the learned potential PET-MAD and D3 (136 atoms): 543 s on 16 vCPUs (AMD EPYC).", "r²SCAN+rVV10 potentials and edges of a bulk crystal in our DFT code, 2 runs (2 to 16 atoms): 4 to 7 s each on 16 vCPUs (AMD EPYC).", "HSE06 band edges of a bulk crystal in our DFT code (16 atoms): 5 s on 60 vCPUs (AMD EPYC).", "HSE06 band edges of a bulk crystal in our DFT code (2 atoms): 8 s on 16 vCPUs (Intel Xeon).", "r²SCAN+rVV10 relaxation of a slab in our DFT code, 7 runs (56 to 136 atoms): 96 to 1,078 s each on 16 vCPUs (Intel Xeon).", "r²SCAN+rVV10 single point of a slab in our DFT code, 7 runs (56 to 136 atoms): 69 to 358 s each on 16 vCPUs (AMD EPYC, Intel Xeon)."]}